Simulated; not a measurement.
{"material": "One layer of GaSe-type AlS on one polar layer of CuInP₂S₆, in both of its polarities", "series": ["One layer of a semiconductor on one of CuInP₂S₆: the semiconductor, and with it the polar layer's strain changes", "One layer of GaSe-type AlS on one polar layer: the polar layer, and with it that layer's strain changes"], "method": "Plane-wave PAW DFT in VASP, with static nuclei and a dipole correction, for a free-standing stack. It's relaxed in r²SCAN+rVV10 at 600 eV and 6×6 k-points, and again in each of rev-vdW-DF2 and optB86b-vdW, on that method's own lattice. The cell has √3×√3 of the semiconductor, on its own lattice, over 1×1 of the polar layer, which is strained to fit it. Their lattices are 30° apart. HSE06-D3(BJ) gives single points on the r²SCAN+rVV10 structures, at 450 eV and 3×3 k-points. Levels are generalised Kohn–Sham ones, on the mesh and the lines of symmetry, or for HSE06 on its mesh and at the main method's edges and valleys. Spin–orbit coupling is left out unless it's named, and starts with spin were tried in r²SCAN+rVV10. Each layer's type of structure is assumed, and it may never have been made in that form. In each polarity, every registry in which the layers share a threefold axis was roughly relaxed in rev-vdW-DF2, with the semiconductor as it is and turned by 60°, and all methods take the lowest. No lower symmetry was tried. The FFT grids are set by hand, so that compared runs share them, and VASP warns wherever one is under its accurate size.", "definitions": "The binding energy is against the layers alone on the same lattice, per area of one interface, and a spacing is between the facing planes of atoms. The potential's step is the electrostatic potential in the vacuum above less that below, and so is positive where the dipole points up. An electron's vacuum level is that much higher below than above. The polarisation is the dipole per area, which is ε₀ times the step. The moved electrons are those that cross the middle of a gap as the layers are put together. A layer's edge is its highest filled or lowest empty state that lies mostly on its atoms, and is null if under 70% of that state does, if it may be a nearly free state, if the filled and empty bands cross, or if none was among the calculated bands.", "known_errors": ["These junctions weren't checked against measurements. The polar layer's strain moves its band edges, and a real junction would have a moiré in its place.", "These methods' gaps, HSE06's included, are usually under a free layer's quasiparticle gap, so they can close the gap, and move charge across it, where a real junction wouldn't."], "doubts": ["HSE06-D3(BJ)'s energy between the polarities is probably too large. In the first four junctions with Cu it was about twice r²SCAN+rVV10's, and nearly all from D3's pairwise term."], "layers_from_the_bottom": [{"layer": "CuInP₂S₆", "structure": "of CuInP₂S₆'s type", "r²SCAN+rVV10": {"own_lattice_constant_A": 6.087, "strain_percent": 1.22, "size_of_its_own_step_V": 0.491}}, {"layer": "GaSe-type AlS", "structure": "of GaSe's type", "r²SCAN+rVV10": {"own_lattice_constant_A": 3.557, "strain_percent": 0.0, "size_of_its_own_step_V": 0.0}}], "polarities": {"its dipole towards the semiconductor, which lies on its side with the Cu": {"binding_energy_meV_per_A2": {"r²SCAN+rVV10": 16.49}, "spacing_A": {"r²SCAN+rVV10": 3.22, "rev-vdW-DF2": 3.16, "optB86b-vdW": 3.16}, "potential's_step_V": {"r²SCAN+rVV10": 0.581, "rev-vdW-DF2": 0.501, "optB86b-vdW": 0.494, "HSE06-D3(BJ)": 0.581}, "electrons_moved_up_to_the_semiconductor_1e12_per_cm2": {"r²SCAN+rVV10": [-1.16]}, "gap_eV": {"r²SCAN+rVV10": 1.991, "rev-vdW-DF2": 1.605, "rev-vdW-DF2 with spin–orbit coupling": 1.581, "optB86b-vdW": 1.632, "HSE06": 2.595}, "valence_and_conduction_edges_against_the_vacuum_above_eV": {"r²SCAN+rVV10": [-6.029, -4.039], "rev-vdW-DF2": [-6.034, -4.429], "rev-vdW-DF2 with spin–orbit coupling": [-6.009, -4.429], "optB86b-vdW": [-5.995, -4.363], "HSE06": [-6.528, -3.933]}, "their_places_in_the_common_cell's_folded_zone": {"r²SCAN+rVV10": ["Γ, with 100% and 0% on the layers from the bottom", "M, with 3% and 97% on the layers from the bottom"], "rev-vdW-DF2 with spin–orbit coupling": ["Γ, with 100% and 0% on the layers from the bottom", "Γ, with 97% and 3% on the layers from the bottom"], "HSE06": ["K, with 100% and 0% on the layers from the bottom", "M, with 3% and 97% on the layers from the bottom"]}, "alignment": {"r²SCAN+rVV10": "staggered, with the valence edge on the polar layer and the conduction edge on the semiconductor", "rev-vdW-DF2": "straddling, with the valence edge on the polar layer and the conduction edge on the polar layer", "rev-vdW-DF2 with spin–orbit coupling": "straddling, with the valence edge on the polar layer and the conduction edge on the polar layer", "optB86b-vdW": "straddling, with the valence edge on the polar layer and the conduction edge on the polar layer", "HSE06": "staggered, with the valence edge on the polar layer and the conduction edge on the semiconductor"}, "semiconductor's_valence_and_conduction_edges_over_the_polar_layer's_eV": {"r²SCAN+rVV10": [null, -0.059], "rev-vdW-DF2": [null, 0.125], "rev-vdW-DF2 with spin–orbit coupling": [null, 0.124], "optB86b-vdW": [null, 0.095], "HSE06": [-0.143, -0.176]}, "semiconductor's_edges_against_the_vacuum_below_the_polar_layer_eV": {"r²SCAN+rVV10": [null, -4.619], "rev-vdW-DF2": [null, -4.805], "rev-vdW-DF2 with spin–orbit coupling": [null, -4.805], "optB86b-vdW": [null, -4.761], "HSE06": [-7.253, -4.514]}}, "its dipole away from the semiconductor, which lies on its side without the Cu": {"binding_energy_meV_per_A2": {"r²SCAN+rVV10": 14.75}, "spacing_A": {"r²SCAN+rVV10": 3.25, "rev-vdW-DF2": 3.17, "optB86b-vdW": 3.17}, "potential's_step_V": {"r²SCAN+rVV10": -0.475, "rev-vdW-DF2": -0.401, "optB86b-vdW": -0.404, "HSE06-D3(BJ)": -0.495}, "electrons_moved_up_to_the_semiconductor_1e12_per_cm2": {"r²SCAN+rVV10": [-0.17]}, "gap_eV": {"r²SCAN+rVV10": 1.77, "rev-vdW-DF2": 1.377, "rev-vdW-DF2 with spin–orbit coupling": 1.377, "optB86b-vdW": 1.428, "HSE06": 2.326}, "valence_and_conduction_edges_against_the_vacuum_above_eV": {"r²SCAN+rVV10": [-6.36, -4.59], "rev-vdW-DF2": [-6.345, -4.968], "rev-vdW-DF2 with spin–orbit coupling": [-6.344, -4.967], "optB86b-vdW": [-6.323, -4.894], "HSE06": [-6.704, -4.378]}, "their_places_in_the_common_cell's_folded_zone": {"r²SCAN+rVV10": ["0.73 of the way from Γ to M, with 8% and 92% on the layers from the bottom", "Γ, with 99% and 1% on the layers from the bottom"], "rev-vdW-DF2 with spin–orbit coupling": ["0.73 of the way from Γ to M, with 12% and 88% on the layers from the bottom", "Γ, with 98% and 2% on the layers from the bottom"], "HSE06": ["0.73 of the way from Γ to M, with 6% and 94% on the layers from the bottom", "Γ, with 99% and 1% on the layers from the bottom"]}, "alignment": {"r²SCAN+rVV10": "staggered, with the valence edge on the semiconductor and the conduction edge on the polar layer", "rev-vdW-DF2": "staggered, with the valence edge on the semiconductor and the conduction edge on the polar layer", "rev-vdW-DF2 with spin–orbit coupling": "staggered, with the valence edge on the semiconductor and the conduction edge on the polar layer", "optB86b-vdW": "staggered, with the valence edge on the semiconductor and the conduction edge on the polar layer", "HSE06": "staggered, with the valence edge on the semiconductor and the conduction edge on the polar layer"}, "semiconductor's_valence_and_conduction_edges_over_the_polar_layer's_eV": {"r²SCAN+rVV10": [null, 0.569], "rev-vdW-DF2": [0.131, 0.701], "rev-vdW-DF2 with spin–orbit coupling": [0.106, 0.7], "optB86b-vdW": [0.109, 0.653], "HSE06": [0.387, 0.502]}, "semiconductor's_edges_against_the_vacuum_below_the_polar_layer_eV": {"r²SCAN+rVV10": [-5.886, -3.546], "rev-vdW-DF2": [-5.945, -3.866], "rev-vdW-DF2 with spin–orbit coupling": [-5.943, -3.867], "optB86b-vdW": [-5.919, -3.838], "HSE06": [-6.21, -3.382]}}}, "changes_as_the_dipole_turns_towards_the_semiconductor": {"energy_meV_per_A2": {"r²SCAN+rVV10": -1.74, "rev-vdW-DF2": -1.38, "optB86b-vdW": -1.36, "HSE06-D3(BJ)": -3.29}, "methods_agree_on_the_lower_polarity": "yes", "potential's_step_V": {"r²SCAN+rVV10": 1.056, "rev-vdW-DF2": 0.902, "optB86b-vdW": 0.897, "HSE06-D3(BJ)": 1.076}, "mean_electrostatic_potential_at_the_semiconductor's_atoms_over_the_polar_layer's_V": {"r²SCAN+rVV10": 0.572, "rev-vdW-DF2": 0.49, "rev-vdW-DF2 with spin–orbit coupling": 0.49, "optB86b-vdW": 0.485, "HSE06": 0.582}, "semiconductor's_valence_edge_over_the_polar_layer's_eV": {"HSE06": -0.531}, "semiconductor's_conduction_edge_over_the_polar_layer's_eV": {"r²SCAN+rVV10": -0.628, "rev-vdW-DF2": -0.576, "rev-vdW-DF2 with spin–orbit coupling": -0.575, "optB86b-vdW": -0.558, "HSE06": -0.677, "methods_agree_on_the_sign": "yes"}}, "r²SCAN+rVV10_structure_with_the_dipole_towards_the_semiconductor": {"cell_A": [[5.3356, -3.0805, 0.0], [5.3356, 3.0805, 0.0], [0.0, 0.0, 26.0]], "fractional_positions": {"Cu": "0.0000 0.0000 0.4033", "In": "0.3333 0.3333 0.3376", "P": "0.6667 0.6667 0.3886; 0.6667 0.6667 0.3029", "S": "0.6406 0.9991 0.4114; 0.3439 0.9769 0.2829; 0.3603 0.6406 0.4114; 0.6792 0.3439 0.2829; 0.9991 0.3603 0.4114; 0.9769 0.6792 0.2829; 0.0000 0.0000 0.5353; 0.0000 0.0000 0.7167; 0.3333 0.3333 0.5361; 0.3333 0.3333 0.7160; 0.6667 0.6667 0.5365; 0.6667 0.6667 0.7158", "Al": "0.6673 0.0007 0.5763; 0.6678 0.0003 0.6758; 0.0007 0.3320 0.5763; 0.0003 0.3319 0.6758; 0.3320 0.6673 0.5763; 0.3319 0.6678 0.6758"}}, "run_times": ["r²SCAN+rVV10 relaxation in VASP, 2 runs (4 atoms): 104 to 303 s each on 8 vCPUs (AMD EPYC).", "r²SCAN+rVV10 relaxation in VASP, 3 runs (10 atoms): 700 to 1,347 s each on 16 vCPUs (AMD EPYC).", "rev-vdW-DF2 relaxation in VASP, 3 runs (4 to 10 atoms): 126 to 814 s each on 8 vCPUs (AMD EPYC).", "rev-vdW-DF2 relaxation in VASP, 14 runs (22 atoms): 241 to 638 s each on 32 vCPUs (AMD EPYC, Intel Xeon).", "r²SCAN+rVV10 relaxation in VASP, 2 runs (22 atoms): 801 to 1,020 s each on 32 vCPUs (AMD EPYC).", "r²SCAN+rVV10 single point and bands in VASP, 2 runs (22 atoms): 668 to 770 s each on 32 vCPUs (AMD EPYC).", "r²SCAN+rVV10 single points in VASP (12 atoms): 332 s on 16 vCPUs (AMD EPYC).", "rev-vdW-DF2 single point and bands in VASP, 2 runs (22 atoms): 795 to 830 s each on 32 vCPUs (AMD EPYC).", "rev-vdW-DF2 single point and bands with spin–orbit coupling in VASP, 2 runs (22 atoms): 2,441 to 3,390 s each on 32 vCPUs (AMD EPYC, Intel Xeon).", "rev-vdW-DF2 single points in VASP (12 atoms): 246 s on 8 vCPUs (AMD EPYC).", "optB86b-vdW relaxation in VASP, 3 runs (4 to 10 atoms): 121 to 834 s each on 8 vCPUs (AMD EPYC).", "optB86b-vdW relaxation in VASP, 2 runs (22 atoms): 404 to 728 s each on 32 vCPUs (AMD EPYC, Intel Xeon).", "optB86b-vdW single point and bands in VASP, 2 runs (22 atoms): 370 to 856 s each on 32 vCPUs (AMD EPYC).", "optB86b-vdW single points in VASP (12 atoms): 441 s on 8 vCPUs (AMD EPYC).", "r²SCAN+rVV10 single points with spin in VASP, 2 runs (22 atoms): 627 to 942 s each on 32 vCPUs (AMD EPYC, Intel Xeon).", "r²SCAN+rVV10 single points of the layers, together and alone, in VASP, 2 runs (22 atoms): 500 to 591 s each on 32 vCPUs (AMD EPYC).", "HSE06-D3(BJ) single point in VASP, 2 runs (22 atoms): 672 to 782 s each on 32 vCPUs (AMD EPYC)."]}